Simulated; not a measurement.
{"formula": "Ra2InNbO6", "space_group": "Fm-3m", "property": "orbital make-up of the electronic states", "method": {"name": "r²SCAN, with Löwdin's projections of the states", "program": "our DFT code", "known_error": "In our tests on 61 crystals, our DFT code and VASP agreed within 0.05 eV on a centre and 1 point on a share nine times in ten, but another choice of orbitals often changes a share by 10 to 60% of itself, and typically moves a centre by 0.1 eV, or by 0.3 for an early metal's d and 0.7 for a metal's p."}, "notes": ["Our DFT code projects the states on free atoms' orbitals, made orthogonal by Löwdin's method, and our own script averages over energy, so counts and shares are approximate.", "A shell's centre is the mean energy of the middle 80% of its filled states, over all its element's atoms, and its marks are the means around their 10% and 90% points. Its count includes its share of the bonds, so a formally empty shell has one too.", "What a shell has below the lowest energy that is counted, as in the 2s bands of N, O and F, is left out, so its count can be short.", "Energies are from the valence-band top, and states are counted down to −12 eV, or −17 for In 5s. A shell may have gaps between its marks, so its centre is a mean and needn't be a level. Weight in a distant band can pull a mark far out, and the centre too.", "The shares of the highest filled and the lowest empty state are means over any states that are degenerate with them. Those within 0.3 eV can differ, since a flatter band nearby can outweigh that state.", "The rest of the states lies in shells that aren't named, such as most elements' outer s, or in no orbital, as between the atoms. Most metals' empty p shells aren't projected on, so their neighbours' counts and shares take in part of that weight.", "The empty d shell of Ra is projected on for the shares, and not for the counts.", "The d shell of Ra is wide enough to take in part of the neighbours' states, so its weight in the filled states can be too high.", "These states are calculated without spin–orbit coupling, which would split In 5p.", "The remaining notes are on the crystal's structure and ground state.", "Nearly all the compounds of Ra from which the hull is built are copies of like elements' compounds, so a missing competing phase is likelier than usual.", "In a wide-gap oxide of Ti, V, Nb, Ta, Mo or W, the gap in r²SCAN is typically 0 to 15% below the measured edge of absorption, by our tests."], "structure": {"cell": {"a": 8.398}, "sites": [["Ra", "8c", 0.25, 0.25, 0.25], ["In", "4a", 0, 0, 0], ["Nb", "4b", 0.5, 0.5, 0.5], ["O", "24e", 0.2613, 0, 0]], "relaxed_in": "r²SCAN", "starting_structure": "a guess, made by putting other elements into another crystal's structure, with its cell estimated from like compounds, by learned potentials and a fit to DFT's volumes"}, "values": {"filled_shells": {"In 5s": {"electrons_per_atom": 0.6, "centre_eV": -5.15, "lower_mark_eV": -8.2, "upper_mark_eV": -3.6}, "In 5p": {"electrons_per_atom": 0.8, "centre_eV": -3.37, "lower_mark_eV": -7.2, "upper_mark_eV": -1.2}, "Nb 4d": {"electrons_per_atom": 2.6, "centre_eV": -3.04, "lower_mark_eV": -5.3, "upper_mark_eV": -2.1}, "O 2p": {"electrons_per_atom": 5.1, "centre_eV": -1.58, "lower_mark_eV": -4.0, "upper_mark_eV": -0.3}}, "shares_within_0.3_eV_of_the_valence_band_top_percent": {"O 2p": 95, "Ra 6d": 1, "the rest": 3}, "shares_within_0.3_eV_of_the_conduction_band_bottom_percent": {"Nb 4d": 68, "O 2p": 19, "Ra 6d": 7, "In 5p": 2, "the rest": 5}, "shares_of_the_highest_filled_state_percent": {"O 2p": 99, "the rest": 1}, "shares_of_the_lowest_empty_state_percent": {"Nb 4d": 73, "O 2p": 12, "Ra 6d": 11, "the rest": 5}}, "ground_state": {"method": "r²SCAN", "program": "our DFT code", "energy_above_hull_meV_per_atom": 0, "magnetic_order": "none"}, "run_times": {"this_property": ["Our DFT code, r²SCAN single point with density of states, 2 runs (10 atoms, 5×5×5 k-mesh, 12×12×12 k-mesh for the density of states): 9 s each on 16 vCPUs (Intel Xeon).", "Of these, the runs added for the analysis of the shells (methods run: r²SCAN) used 2.4 vCPU-minutes.", "Of these, the runs added for the analysis of the band edges (methods run: r²SCAN) used 2.4 vCPU-minutes.", "A calculation may also rest on runs that weren't added for it."]}}